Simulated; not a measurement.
{"material": "amorphous Ge₃₉Ga₁₃Se₄₈", "family": "chalcogenide glasses", "design": {"Ge": 39, "As": 0, "Sb": 0, "Si": 0, "Ga": 13, "chalcogens": {"Se": 100}}, "nominal_atomic_percent": {"Ge": 39, "Ga": 13, "Se": 48.0}, "method": "One small cell of this glass, which a learned potential quenched from the melt. r²SCAN-D3 in the DFT code relaxed the atoms without spin, in a cell whose volume the potential had set, and HSE06 was run on the result. A gap lies between a cell's highest filled and lowest empty levels at Γ. The gap without tail states leaves about four orbitals per hundred atoms out of each band. The formation energy is from the elements' crystals, with no correction. The quench is many orders of magnitude faster than any real melt's, and the glass has no hydrogen or pores, so a deposited film may be denser or lighter. This composition may crystallise or unmix when it is really melted. In tests r²SCAN-D3 lowered the potential's resting cells by 20 to 75 meV/atom, so the potential's structures are approximate.", "check_against_measurements": "None of these values has been checked against measurements.", "atoms_in_the_cell": {"Ga": 10, "Ge": 31, "Se": 38}, "shows_crystalline_order": false, "formation_energy_ev_per_atom": -0.23, "r2scan_gap_ev": 0.633, "r2scan_gap_without_tail_states_ev": 1.578, "hse06_gap_ev": 0.944, "hse06_gap_without_tail_states_ev": 1.945, "relaxation": {"converged": true, "steps": 20, "energy_change_ev": -3.33, "largest_force_left_ev_per_angstrom": 0.041}, "structure_from_the_learned_potential": {"cubic_cell_side_angstrom": 12.792, "positions_angstrom": {"Ga": [[9.274, 0.067, 8.191], [1.12, 12.411, 12.521], [11.679, 12.586, 4.964], [10.308, 4.203, 3.78], [1.609, 8.314, 0.1], [7.861, 3.311, 1.496], [1.308, 3.623, 6.335], [4.05, 10.604, 10.997], [11.435, 10.345, 11.358], [1.698, 1.918, 3.078]], "Ge": [[2.92, 2.6, 0.122], [4.853, 11.631, 8.148], [5.48, 8.495, 1.038], [1.79, 1.608, 7.683], [6.822, 6.611, 7.099], [6.458, 0.826, 11.055], [4.199, 1.218, 8.019], [9.081, 6.14, 7.996], [8.31, 10.37, 6.249], [11.504, 8.038, 10.439], [10.24, 6.228, 0.823], [1.865, 7.172, 2.276], [9.73, 0.703, 12.45], [0.208, 6.545, 4.255], [4.29, 2.36, 10.302], [10.535, 3.396, 6.223], [11.849, 10.397, 7.601], [5.807, 9.862, 6.732], [1.829, 10.9, 3.412], [9.555, 6.367, 10.468], [2.777, 5.391, 9.406], [7.968, 0.321, 3.458], [11.255, 6.735, 6.633], [5.81, 11.002, 1.456], [10.087, 10.594, 2.137], [0.785, 12.104, 8.402], [7.577, 6.951, 0.678], [4.324, 9.464, 4.754], [5.951, 5.206, 4.354], [4.594, 4.53, 2.183], [5.185, 4.628, 6.913]], "Se": [[12.65, 8.153, 8.216], [4.209, 7.645, 2.979], [5.21, 2.31, 6.198], [2.746, 10.565, 8.942], [10.455, 0.301, 2.924], [0.481, 3.856, 4.042], [0.21, 10.316, 0.582], [7.71, 10.563, 3.134], [0.382, 6.75, 11.557], [1.329, 0.208, 4.793], [2.557, 5.141, 1.033], [10.66, 6.642, 3.299], [8.612, 3.816, 7.584], [7.281, 7.183, 4.834], [9.32, 10.969, 12.454], [9.618, 10.473, 8.664], [12.464, 12.537, 10.527], [7.715, 7.711, 11.162], [11.207, 1.078, 6.997], [12.183, 4.614, 7.608], [1.786, 3.04, 9.81], [2.055, 9.426, 5.415], [6.316, 4.736, 0.291], [6.283, 11.219, 10.18], [5.196, 4.553, 9.538], [0.618, 1.721, 0.876], [7.634, 12.737, 6.441], [11.256, 10.241, 5.276], [4.074, 2.09, 2.367], [8.676, 1.411, 10.137], [7.409, 0.996, 0.769], [2.87, 5.478, 6.779], [3.494, 12.414, 12.397], [4.342, 11.536, 3.467], [10.253, 3.738, 1.223], [5.356, 8.08, 8.218], [3.93, 8.336, 11.885], [7.691, 3.51, 3.913]]}}, "structure_relaxed_by_dft": {"cubic_cell_side_angstrom": 12.792, "positions_angstrom": {"Ga": [[9.39, 12.546, 8.011], [0.974, 12.565, 12.573], [11.623, 12.515, 4.94], [9.972, 5.377, 4.037], [1.489, 8.384, 0.317], [7.913, 3.419, 1.325], [1.376, 3.676, 6.536], [3.948, 10.796, 11.106], [11.443, 10.313, 11.319], [1.679, 2.114, 2.833]], "Ge": [[3.242, 2.515, 12.07], [4.8, 11.551, 8.115], [5.432, 8.62, 1.242], [1.791, 1.837, 8.172], [7.039, 6.461, 6.998], [6.85, 0.903, 10.833], [4.166, 1.198, 8.107], [9.134, 5.942, 8.169], [8.323, 10.12, 5.835], [11.306, 7.973, 10.449], [10.35, 6.572, 0.668], [1.954, 7.143, 2.38], [9.916, 0.6, 12.343], [0.618, 6.624, 4.456], [4.897, 2.236, 10.197], [10.358, 3.364, 5.623], [11.729, 10.203, 7.629], [5.8, 9.742, 6.564], [1.857, 11.154, 3.16], [9.391, 6.252, 10.715], [3.123, 5.494, 9.655], [7.756, 0.272, 3.721], [11.044, 6.563, 6.629], [5.93, 11.064, 1.703], [10.121, 10.67, 2.255], [0.683, 12.296, 8.209], [7.399, 7.024, 0.745], [3.949, 9.459, 4.911], [5.884, 4.759, 4.35], [4.579, 4.379, 2.215], [5.32, 4.53, 6.946]], "Se": [[12.477, 7.871, 8.259], [4.252, 7.653, 3.208], [5.169, 2.245, 6.265], [2.834, 10.457, 9.048], [10.222, 0.428, 3.07], [0.739, 3.914, 4.184], [0.13, 10.397, 0.546], [7.803, 10.14, 3.183], [0.105, 6.797, 11.901], [1.225, 0.33, 4.583], [2.638, 5.197, 1.078], [11.294, 7.23, 3.054], [8.535, 3.768, 7.271], [7.47, 6.68, 4.519], [9.343, 10.954, 12.461], [9.409, 10.245, 8.617], [12.404, 12.513, 10.506], [7.451, 7.666, 11.214], [11.373, 0.769, 7.122], [11.927, 4.366, 7.429], [1.72, 3.335, 10.15], [1.534, 9.589, 5.124], [6.148, 4.702, 0.317], [6.243, 11.321, 10.232], [5.557, 4.448, 9.589], [0.285, 1.735, 0.903], [7.716, 12.592, 6.243], [11.202, 10.14, 5.141], [4.094, 2.051, 2.561], [9.024, 1.276, 9.912], [7.488, 1.092, 0.435], [2.985, 5.494, 7.078], [3.362, 12.637, 12.52], [4.41, 11.527, 3.662], [10.162, 4.237, 1.467], [5.541, 8.003, 8.138], [3.812, 8.564, 12.125], [7.584, 3.074, 3.715]]}}, "run_times": ["a learned potential's quench at 0.5 K/ps in LAMMPS, 4 melts to a run, 4 runs (400 atoms): 7,775 to 9,912 s each on 4 vCPUs (AMD EPYC).", "a learned potential's quench of 6 small cells in LAMMPS (79 atoms): 303 s on 4 vCPUs (AMD EPYC).", "r²SCAN-D3 relaxation, 6 runs (77 to 79 atoms): 71 to 332 s each on 16 vCPUs (AMD EPYC, Intel Xeon).", "r²SCAN-D3 single point, 6 runs (77 to 79 atoms): 13 to 18 s each on 16 vCPUs (AMD EPYC, Intel Xeon).", "HSE06 single point, 6 runs (77 to 79 atoms): 31 to 58 s each on 16 vCPUs (AMD EPYC, Intel Xeon)."]}